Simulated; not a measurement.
{"series": "Local modes of P_Ga(+2) across hosts", "what_changes": "the host", "about": "These values are gathered from the members' own records, and the series may have further members that aren't given here. A pair of members is compared in the methods that have both. The methods disagree on it if two put it in opposite orders, each by more than any stated margin, and it's otherwise too close to tell if one is within that margin. Signs are counted likewise. A percentage is null where the mean size is within the margin. Agreement between methods doesn't show that they're right.", "quantities": [{"quantity": "the harmonic wavenumber of the highest local vibrational mode of the defect's light atoms and their neighbours, in cm⁻¹", "methods_and_checks": ["Plane-wave PAW DFT in VASP, by finite displacements, in cells of 64 to 224 sites. Each method relaxes the defect itself, on one fixed lattice. A mode counts as local only outside the host's phonon bands, so a defect with none may still vibrate faster than one whose mode lies in a gap between them. Another method's value is for the mode that is highest in r²SCAN, though it may not be that method's own highest. It's r²SCAN's value times their ratio, which may be from a smaller cell or fewer k-points. A small v is a vacancy. For modes of heavier atoms, r²SCAN passed a check against 45 measured lines in semiconductors, with none in an oxide. It found no mode for one. Its harmonic values of the rest were 2.0% off on average and 9% at worst, and its changes between defects in one host were 8% off, with the right sign in 269 of the 270 that were over 3%. HSE06 was about 2% off, and PBEsol and RPBE 3 to 4% too low."], "members": [{"member": "wurtzite GaN", "note": "In r²SCAN it lies 8% above the host's phonon bands. The light atom with the largest share is P (20%), which is nearest to N at 1.69 Å and N at 1.69 Å.", "r²SCAN": 800.0, "HSE06": 816.0, "PBEsol": 785.0, "RPBE": 797.0}, {"member": "zinc-blende GaAs", "note": "In r²SCAN it lies 18% above the host's phonon bands. The light atom with the largest share is P (80%), which is nearest to As at 2.39 Å and As at 2.39 Å.", "r²SCAN": 337.0, "HSE06": 343.0, "PBEsol": 328.0, "RPBE": 339.0}, {"member": "zinc-blende GaP", "note": "In r²SCAN it lies 6% above the host's phonon bands, but so near them that the longest longitudinal optical waves, which the cell lacks, may reach it. The light atom with the largest share is P (49%), which is nearest to P at 2.25 Å and P at 2.25 Å.", "r²SCAN": 421.0, "HSE06": 441.0, "PBEsol": 408.0, "RPBE": 422.0}, {"member": "β-Ga₂O₃", "note": "In r²SCAN it lies 24% above the host's phonon bands. The light atom with the largest share is P (43%), which is nearest to O at 1.55 Å and O at 1.55 Å.", "r²SCAN": 1006.0, "HSE06": 1029.0, "PBEsol": 982.0, "RPBE": 986.0}], "agreement": {"margin": 10.0, "all methods": {"on_each_member's_sign": {"agree": 4, "disagree": 0}, "on_each_pair's_order": {"agree": 6, "disagree": 0}}, "HSE06 against r²SCAN": {"on_each_member's_sign": {"agree": 4, "disagree": 0}, "on_each_pair's_order": {"agree": 6, "disagree": 0}, "mean_difference": 16.2, "mean_absolute_difference_as_percent_of_the_mean_size": 2.5, "mean_absolute_difference_in_changes_between_members_as_percent_of_their_mean_size": 2.3}, "PBEsol against r²SCAN": {"on_each_member's_sign": {"agree": 4, "disagree": 0}, "on_each_pair's_order": {"agree": 6, "disagree": 0}, "mean_difference": -15.2, "mean_absolute_difference_as_percent_of_the_mean_size": 2.4, "mean_absolute_difference_in_changes_between_members_as_percent_of_their_mean_size": 2.0}, "RPBE against r²SCAN": {"on_each_member's_sign": {"agree": 4, "disagree": 0}, "on_each_pair's_order": {"agree": 6, "disagree": 0}, "mean_difference": -5.0, "mean_absolute_difference_as_percent_of_the_mean_size": 1.0, "mean_absolute_difference_in_changes_between_members_as_percent_of_their_mean_size": 2.9}}}]}